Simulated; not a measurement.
{"material": "Fddd Sc₂Te₃(001) on Fm-3m Rb₂TeCl₆(110)", "family": "junctions of semiconductors and insulators", "design": {"substrate": "Rb2TeCl6", "film": "Sc2Te3", "fit": 1}, "method": "One abrupt interface between two stoichiometric slabs in vacuum, at 0 K, with the film strained to the substrate. Indices are on the axes of each space group's standard setting. Each crystal was relaxed beforehand in r²SCAN+rVV10 in VASP. The learned potential PET-MAD ranked its faces and endings, and with D3 chose the arrangement, and but for magnetic metals and some other magnets set the film's thinning and inner displacements and each slab's far face, which DFT holds as they are. r²SCAN+rVV10 in our DFT code (PAW, 480 eV, dipole correction) relaxed up to 6 Å on each side of the interface, and the same atoms of each slab alone, for up to three pairs of endings. The values are those of the pair with the highest work of separation less the cost of its two cuts, which is the potential's less what the bare slabs gain in DFT. Band edges are those of the unstrained bulk crystals in HSE06, plus any spin–orbit shift from r²SCAN in VASP, lined up by the atoms' potentials in each slab's middle, and followed to the interface along any field there.", "check_against_measurements": {"summary": "The valence offsets were compared with published measurements on 103 pairs, whatever face was measured, and the conduction offsets on 40, many of them derived from measured gaps. They were 0.91 and 0.93 eV off (root mean square). Half of the valence offsets were within 0.38 eV, but 19 missed by over 1 eV, and the worst by 3.9 eV. Sorted afterwards, those with a face that is said to be made neutral by a partly filled plane, or with a warning of a field, did no better than predicting no change, and those with a gap of over 6 eV were about 1.2 eV off. The work and the dipole are unchecked. About a fifth of the library was added after this comparison: most of its magnets, ordered alloys and semimetals, every crystal of over 24 atoms, and those with Pr, Nd or a noble gas.", "properties": {"valence offset": {"bar": "missed, with a mean error in a change of 0.92 eV, against a bar of 0.35 and 1.76 for predicting no change", "least_change_taken_as_resolved": "0.95 eV"}, "conduction offset": {"bar": "missed, with a mean error in a change of 0.70 eV, against a bar of 0.35 and 1.42 for predicting no change", "least_change_taken_as_resolved": "0.95 eV"}}}, "known_limit": "Our DFT code often warns that a k-mesh, which is shifted off Γ, lacks the crystal's symmetry. For 107 bulk crystals with that warning, the HSE06 gaps were within 0.1 eV of VASP's. Its effect on the slabs is untested.", "warnings": ["Nothing tests how far the two crystals would react in time, or whether this interface could be grown. Other faces, endings or oxygen contents can give very different values."], "caution": "Some of these results are doubtful; see the notes after them.", "substrate": {"formula": "Rb2TeCl6", "space_group": "Fm-3m", "lattice_lengths_A": [10.144, 10.144, 10.144], "face": "(110)", "cells_in_the_ending": 1, "outer_planes_before_relaxing": "Cl₂, Rb₂TeCl₂ at 1.8 Å (the cut goes through a plane of Cl₄, and leaves it partly filled, with Cl₂)", "on_the_relaxed_bare_face": "each element's outermost atom lies at a depth of 0.0 Å for Cl, 1.7 Å for Te and 2.0 Å for Rb", "hse06_gap_eV": 3.07, "r2scan_rvv10_gap_without_spin_orbit_coupling_eV": 2.66, "spin_orbit_coupling_included": true, "bare_ionisation_energy_eV": 6.94, "bare_electron_affinity_eV": 3.87}, "film": {"formula": "Sc2Te3", "space_group": "Fddd", "lattice_lengths_A": [8.261, 11.688, 24.725], "face": "(001)", "cells_in_the_ending": 1, "outer_planes_before_relaxing": "ScTe₂, Sc₂Te₂ at 2.1 Å", "on_the_relaxed_bare_face": "each element's outermost atom lies at a depth of 0.0 Å for Te and 0.5 Å for Sc", "note": "The lattice lengths are the unstrained crystal's, and the bare levels the strained film's.", "hse06_gap_eV": 0.33, "r2scan_rvv10_gap_without_spin_orbit_coupling_eV": 0.25, "spin_orbit_coupling_included": true, "bare_ionisation_energy_eV": 4.73, "bare_electron_affinity_eV": 4.4}, "fit": "3 cells of Sc₂Te₃(001) on 2 of Rb₂TeCl₆(110), with [110] along [1-10], in 145.5 Å² and 228 atoms; the film is strained by +0.3% and +0.2% in the plane and +0.1% along its normal", "values": {"valence_offset_eV": 3.05, "conduction_offset_eV": 0.3, "work_of_separation_J_per_m2": 0.57, "shortest_distance_across_A": 2.4, "interface_dipole_eV": 0.84, "alignment": "staggered (type II), with the lower conduction edge in Rb₂TeCl₆ and the higher valence edge in Sc₂Te₃"}, "standard_errors": {}, "definitions": {"valence_offset_eV": "The film's valence edge less the substrate's.", "conduction_offset_eV": "The film's conduction edge less the substrate's.", "work_of_separation_J_per_m2": "The energy to part the interface into two relaxed slabs, with the film still strained.", "shortest_distance_across_A": "The shortest distance between an atom of the substrate and one of the film.", "interface_dipole_eV": "How far joining raises the film's levels against the substrate's, from where a common vacuum level puts them."}, "search": ["the learned potential PET-MAD, with D3's dispersion, relaxed 32 placings, and has a work of separation of 0.63 J/m² for this one", "Rb₂TeCl₆ ends, before relaxing and in one cell of its face, in Cl₂, Rb₂TeCl₂ at 1.8 Å (the cut goes through a plane of Cl₄, and leaves it partly filled, with Cl₂)", "Sc₂Te₃ ends, before relaxing and in one cell of its face, in ScTe₂, Sc₂Te₂ at 2.1 Å"], "other_endings": [], "bonding": "shortest distance across 2.40 Å (Sc–Cl, the film's atom first); contacts within 1.17 times their covalent radii and 0.7 Å of both atoms' shortest: Sc–Cl 4.1 per nm² at 2.40–2.61 Å, Te–Te 1.4 per nm² at 2.84–2.90 Å, Te–Rb 1.4 per nm² at 3.51–3.53 Å", "structure": {"cell_A": [[7.173, 0.0, 0.0], [0.0, 20.288, 0.0], [0.0, 0.0, 60.48]], "symbols": "Cl Cl Rb Rb Te Cl Cl Cl Cl Cl Cl Rb Rb Te Cl Cl Cl Cl Cl Cl Rb Rb Te Cl Cl Cl Cl Cl Cl Rb Rb Te Cl Cl Cl Cl Cl Cl Rb Rb Te Cl Cl Cl Cl Cl Cl Rb Rb Te Cl Cl Cl Cl Cl Cl Rb Rb Te Cl Cl Cl Cl Cl Cl Rb Rb Te Cl Cl Cl Cl Cl Cl Rb Rb Te Cl Cl Cl Cl Cl Cl Rb Rb Te Cl Cl Cl Cl Cl Cl Rb Rb Te Cl Cl Cl Cl Cl Cl Rb Rb Te Cl Cl Cl Cl Te Te Sc Sc Te Te Sc Sc Te Te Te Te Sc Sc Te Te Sc Sc Te Te Te Te Sc Sc Te Te Sc Sc Te Te Te Te Sc Sc Te Te Sc Sc Te Te Te Te Sc Sc Te Te Sc Sc Te Te Te Te Sc Sc Te Te Sc Sc Te Te Te Te Sc Sc Te Te Sc Sc Te Te Te Te Sc Sc Te Te Sc Sc Te Te Te Te Sc Sc Te Te Sc Sc Te Te Te Te Sc Sc Te Te Sc Sc Te Te Te Te Sc Sc Te Te Sc Sc Te Te Te Te Sc Sc Te Te Sc Sc Te Te", "substrate_atoms": 108, "positions_from_the_learned_potential_A": [[1.71, 5.08, 7.31], [5.47, 5.08, 7.31], [0.0, 7.41, 9.3], [0.0, 2.74, 9.28], [3.59, 5.08, 8.96], [3.58, 2.52, 9.05], [3.59, 7.62, 9.06], [5.4, 0.01, 10.82], [1.77, 0.0, 10.81], [5.35, 5.07, 10.88], [1.83, 5.07, 10.88], [3.59, 2.57, 12.64], [3.59, 7.57, 12.64], [0.0, 0.0, 12.66], [7.17, 7.6, 12.7], [0.0, 2.54, 12.7], [1.79, 5.07, 14.45], [5.38, 5.07, 14.45], [1.8, 0.0, 14.46], [5.38, 0.0, 14.46], [0.0, 7.61, 16.25], [7.17, 2.54, 16.25], [3.59, 5.07, 16.25], [3.59, 2.53, 16.25], [3.59, 7.61, 16.25], [5.38, 0.0, 18.04], [1.8, 0.0, 18.04], [5.38, 5.07, 18.05], [1.79, 5.07, 18.05], [3.59, 2.54, 19.84], [3.59, 7.61, 19.84], [0.0, 0.0, 19.84], [0.0, 7.6, 19.84], [0.0, 2.54, 19.84], [1.79, 5.07, 21.63], [5.38, 5.07, 21.63], [1.8, 0.0, 21.63], [5.38, 0.0, 21.63], [7.16, 7.59, 23.29], [0.05, 2.38, 23.4], [3.6, 5.07, 23.38], [3.64, 2.5, 23.22], [3.6, 7.6, 23.49], [5.16, 19.91, 26.76], [1.4, 19.94, 25.56], [5.37, 5.02, 25.24], [1.67, 4.96, 25.18], [3.34, 2.3, 26.34], [3.16, 7.14, 27.08], [7.15, 0.19, 28.09], [0.26, 7.9, 28.76], [7.04, 2.42, 27.11], [2.52, 0.9, 29.0], [4.4, 4.12, 28.72], [1.71, 15.22, 7.31], [5.47, 15.22, 7.31], [0.0, 17.55, 9.3], [0.0, 12.88, 9.28], [3.59, 15.22, 8.96], [3.58, 12.67, 9.05], [3.59, 17.77, 9.06], [5.4, 10.15, 10.82], [1.77, 10.15, 10.81], [5.35, 15.21, 10.88], [1.83, 15.21, 10.88], [3.59, 12.71, 12.64], [3.59, 17.71, 12.64], [0.0, 10.15, 12.66], [7.17, 17.75, 12.7], [0.0, 12.69, 12.7], [1.79, 15.22, 14.45], [5.38, 15.22, 14.45], [1.8, 10.14, 14.46], [5.38, 10.14, 14.46], [0.0, 17.75, 16.25], [7.17, 12.68, 16.25], [3.59, 15.22, 16.25], [3.59, 12.68, 16.25], [3.59, 17.76, 16.25], [5.38, 10.14, 18.04], [1.8, 10.14, 18.04], [5.38, 15.22, 18.05], [1.79, 15.22, 18.05], [3.59, 12.68, 19.84], [3.59, 17.75, 19.84], [0.0, 10.14, 19.84], [0.0, 17.75, 19.84], [0.0, 12.68, 19.84], [1.79, 15.22, 21.63], [5.38, 15.22, 21.63], [1.8, 10.14, 21.63], [5.38, 10.14, 21.63], [0.03, 17.79, 23.38], [0.06, 12.6, 23.38], [3.61, 15.25, 23.4], [3.66, 12.66, 23.5], [3.59, 17.77, 23.41], [4.9, 9.92, 26.51], [1.24, 9.77, 25.45], [5.39, 15.37, 25.21], [1.69, 15.22, 25.2], [3.41, 12.9, 26.85], [3.09, 17.43, 27.11], [7.0, 10.4, 27.74], [0.06, 17.72, 28.7], [7.01, 12.7, 26.91], [2.27, 10.68, 28.83], [4.97, 14.94, 28.7], [7.15, 17.89, 53.17], [2.66, 0.8, 53.17], [4.9, 19.49, 52.63], [3.71, 2.58, 51.13], [6.16, 1.0, 50.92], [3.65, 17.7, 50.93], [1.32, 19.49, 51.13], [4.91, 19.49, 48.94], [2.53, 0.87, 49.01], [0.12, 17.82, 49.01], [3.71, 17.8, 46.93], [6.1, 0.88, 46.93], [1.32, 19.49, 46.91], [4.91, 19.49, 44.88], [0.11, 17.79, 44.88], [2.53, 0.9, 44.88], [2.52, 16.1, 44.87], [1.32, 19.49, 42.84], [6.11, 0.9, 42.82], [3.71, 17.79, 42.82], [2.51, 0.88, 40.75], [0.13, 17.8, 40.74], [0.13, 2.58, 40.72], [1.32, 19.48, 38.7], [3.73, 17.81, 38.69], [6.09, 0.88, 38.69], [6.1, 16.1, 38.69], [2.52, 16.1, 36.66], [0.12, 17.79, 36.64], [2.52, 0.9, 36.64], [6.12, 0.92, 34.55], [3.71, 17.76, 34.63], [6.12, 16.1, 34.51], [0.24, 2.68, 32.57], [2.52, 0.88, 32.59], [0.16, 17.85, 32.57], [4.89, 19.35, 32.59], [3.47, 2.76, 30.43], [3.73, 17.87, 30.55], [5.93, 1.01, 30.57], [2.37, 11.13, 53.17], [5.05, 14.32, 53.17], [0.12, 12.73, 52.63], [6.1, 16.11, 51.13], [1.38, 14.52, 50.92], [6.04, 10.93, 50.93], [3.71, 12.72, 51.13], [0.12, 12.72, 48.94], [4.92, 14.39, 49.01], [2.51, 11.06, 49.01], [6.1, 11.04, 46.93], [1.32, 14.41, 46.93], [3.71, 12.72, 46.91], [0.13, 12.72, 44.88], [2.5, 11.02, 44.88], [4.92, 14.43, 44.88], [4.91, 9.34, 44.87], [3.71, 12.72, 42.84], [1.32, 14.42, 42.82], [6.1, 11.03, 42.82], [4.9, 14.41, 40.75], [2.52, 11.04, 40.74], [2.52, 16.11, 40.72], [3.71, 12.72, 38.7], [6.12, 11.05, 38.69], [1.31, 14.4, 38.69], [1.32, 9.34, 38.69], [4.91, 9.34, 36.66], [2.52, 11.02, 36.64], [4.91, 14.42, 36.64], [1.34, 14.43, 34.59], [6.1, 11.03, 34.5], [1.3, 9.36, 34.56], [2.52, 16.1, 32.45], [4.93, 14.41, 32.5], [2.52, 11.06, 32.57], [0.2, 12.91, 32.43], [6.12, 16.18, 30.38], [6.06, 11.03, 30.46], [1.34, 14.47, 30.4], [4.76, 4.36, 53.17], [0.27, 7.56, 53.17], [2.51, 5.96, 52.63], [1.32, 9.34, 51.13], [3.77, 7.76, 50.92], [1.26, 4.17, 50.93], [6.1, 5.96, 51.13], [2.52, 5.96, 48.94], [0.14, 7.63, 49.01], [4.9, 4.29, 49.01], [1.32, 4.28, 46.93], [3.71, 7.64, 46.93], [6.1, 5.96, 46.91], [2.52, 5.96, 44.88], [4.9, 4.26, 44.88], [0.14, 7.67, 44.88], [0.12, 2.58, 44.87], [6.1, 5.96, 42.84], [3.72, 7.66, 42.82], [1.32, 4.27, 42.82], [0.12, 7.65, 40.75], [4.91, 4.28, 40.74], [4.91, 9.34, 40.72], [6.1, 5.96, 38.7], [1.34, 4.29, 38.69], [3.7, 7.64, 38.69], [3.71, 2.58, 38.69], [0.13, 2.58, 36.66], [4.91, 4.26, 36.64], [0.12, 7.66, 36.64], [3.68, 7.64, 34.65], [1.34, 4.3, 34.68], [3.72, 2.58, 34.54], [4.83, 9.25, 32.56], [0.07, 7.57, 32.65], [4.89, 4.27, 32.53], [2.5, 5.91, 32.54], [1.38, 9.18, 30.69], [1.16, 4.37, 30.52], [3.72, 7.59, 30.56]], "relaxed_positions_A": [[1.71, 5.08, 7.31], [5.47, 5.08, 7.31], [0.0, 7.41, 9.3], [0.0, 2.74, 9.28], [3.59, 5.08, 8.96], [3.58, 2.52, 9.05], [3.59, 7.62, 9.06], [5.4, 0.01, 10.82], [1.77, 0.0, 10.81], [5.35, 5.07, 10.88], [1.83, 5.07, 10.88], [3.59, 2.57, 12.64], [3.59, 7.57, 12.64], [0.0, 0.0, 12.66], [7.17, 7.6, 12.7], [0.0, 2.54, 12.7], [1.79, 5.07, 14.45], [5.38, 5.07, 14.45], [1.8, 0.0, 14.46], [5.38, 0.0, 14.46], [0.0, 7.61, 16.25], [7.17, 2.54, 16.25], [3.59, 5.07, 16.25], [3.59, 2.53, 16.25], [3.59, 7.61, 16.25], [5.38, 0.0, 18.04], [1.8, 0.0, 18.04], [5.38, 5.07, 18.05], [1.79, 5.07, 18.05], [3.59, 2.54, 19.84], [3.59, 7.61, 19.84], [0.0, 0.0, 19.84], [0.0, 7.6, 19.84], [0.0, 2.54, 19.84], [1.79, 5.07, 21.63], [5.38, 5.07, 21.63], [1.8, 0.0, 21.63], [5.38, 0.0, 21.63], [7.16, 7.58, 23.37], [0.06, 2.33, 23.53], [3.6, 5.07, 23.39], [3.65, 2.49, 23.21], [3.59, 7.59, 23.46], [5.17, 19.91, 26.72], [1.42, 19.97, 25.48], [5.38, 5.04, 25.22], [1.68, 4.96, 25.15], [3.34, 2.28, 26.35], [3.15, 7.16, 27.1], [7.16, 0.21, 28.08], [0.22, 7.88, 28.73], [7.04, 2.45, 27.12], [2.51, 0.89, 28.99], [4.36, 4.14, 28.66], [1.71, 15.22, 7.31], [5.47, 15.22, 7.31], [0.0, 17.55, 9.3], [0.0, 12.88, 9.28], [3.59, 15.22, 8.96], [3.58, 12.67, 9.05], [3.59, 17.77, 9.06], [5.4, 10.15, 10.82], [1.77, 10.15, 10.81], [5.35, 15.21, 10.88], [1.83, 15.21, 10.88], [3.59, 12.71, 12.64], [3.59, 17.71, 12.64], [0.0, 10.15, 12.66], [7.17, 17.75, 12.7], [0.0, 12.69, 12.7], [1.79, 15.22, 14.45], [5.38, 15.22, 14.45], [1.8, 10.14, 14.46], [5.38, 10.14, 14.46], [0.0, 17.75, 16.25], [7.17, 12.68, 16.25], [3.59, 15.22, 16.25], [3.59, 12.68, 16.25], [3.59, 17.76, 16.25], [5.38, 10.14, 18.04], [1.8, 10.14, 18.04], [5.38, 15.22, 18.05], [1.79, 15.22, 18.05], [3.59, 12.68, 19.84], [3.59, 17.75, 19.84], [0.0, 10.14, 19.84], [0.0, 17.75, 19.84], [0.0, 12.68, 19.84], [1.79, 15.22, 21.63], [5.38, 15.22, 21.63], [1.8, 10.14, 21.63], [5.38, 10.14, 21.63], [0.04, 17.78, 23.45], [0.08, 12.55, 23.51], [3.62, 15.24, 23.42], [3.66, 12.66, 23.5], [3.6, 17.76, 23.41], [4.91, 9.91, 26.5], [1.28, 9.78, 25.39], [5.4, 15.33, 25.19], [1.7, 15.22, 25.2], [3.43, 12.9, 26.93], [3.08, 17.46, 27.14], [7.02, 10.38, 27.75], [0.08, 17.78, 28.68], [7.02, 12.7, 26.95], [2.27, 10.64, 28.81], [4.99, 15.05, 28.61], [7.15, 17.89, 53.18], [2.66, 0.8, 53.18], [4.9, 19.49, 52.64], [3.71, 2.58, 51.14], [6.16, 1.0, 50.93], [3.65, 17.7, 50.94], [1.32, 19.49, 51.14], [4.9, 19.49, 48.95], [2.52, 0.87, 49.02], [0.11, 17.82, 49.02], [3.71, 17.81, 46.94], [6.1, 0.89, 46.94], [1.32, 19.49, 46.92], [4.91, 19.49, 44.89], [0.11, 17.79, 44.89], [2.53, 0.91, 44.89], [2.51, 16.11, 44.88], [1.32, 19.49, 42.85], [6.1, 0.9, 42.83], [3.71, 17.79, 42.83], [2.51, 0.89, 40.76], [0.13, 17.81, 40.76], [0.12, 2.58, 40.74], [1.32, 19.49, 38.71], [3.73, 17.82, 38.7], [6.09, 0.88, 38.7], [6.1, 16.11, 38.7], [2.51, 16.11, 36.67], [0.12, 17.79, 36.65], [2.51, 0.9, 36.65], [6.12, 0.92, 34.53], [3.71, 17.76, 34.61], [6.12, 16.1, 34.54], [0.23, 2.68, 32.58], [2.53, 0.91, 32.56], [0.15, 17.85, 32.56], [4.89, 19.36, 32.6], [3.46, 2.79, 30.42], [3.72, 17.88, 30.56], [5.92, 1.0, 30.51], [2.37, 11.13, 53.18], [5.05, 14.32, 53.18], [0.12, 12.73, 52.64], [6.1, 16.11, 51.14], [1.38, 14.52, 50.93], [6.04, 10.94, 50.94], [3.71, 12.73, 51.14], [0.12, 12.73, 48.95], [4.92, 14.39, 49.02], [2.5, 11.06, 49.02], [6.1, 11.04, 46.94], [1.32, 14.41, 46.94], [3.71, 12.73, 46.92], [0.13, 12.73, 44.89], [2.5, 11.03, 44.89], [4.92, 14.43, 44.89], [4.9, 9.34, 44.88], [3.71, 12.73, 42.85], [1.32, 14.43, 42.83], [6.1, 11.03, 42.83], [4.9, 14.41, 40.76], [2.52, 11.04, 40.76], [2.52, 16.11, 40.74], [3.71, 12.73, 38.71], [6.12, 11.05, 38.7], [1.31, 14.41, 38.7], [1.32, 9.35, 38.7], [4.91, 9.35, 36.67], [2.51, 11.03, 36.65], [4.9, 14.43, 36.65], [1.33, 14.43, 34.56], [6.09, 11.05, 34.45], [1.29, 9.37, 34.58], [2.52, 16.11, 32.45], [4.94, 14.42, 32.47], [2.51, 11.04, 32.54], [0.21, 12.9, 32.42], [6.11, 16.19, 30.4], [6.02, 11.05, 30.39], [1.33, 14.49, 30.38], [4.76, 4.37, 53.18], [0.27, 7.56, 53.18], [2.51, 5.97, 52.64], [1.32, 9.35, 51.14], [3.77, 7.76, 50.93], [1.26, 4.17, 50.94], [6.1, 5.97, 51.14], [2.51, 5.96, 48.95], [0.13, 7.63, 49.02], [4.89, 4.3, 49.02], [1.32, 4.28, 46.94], [3.71, 7.65, 46.94], [6.1, 5.96, 46.92], [2.52, 5.97, 44.89], [4.89, 4.27, 44.89], [0.14, 7.67, 44.89], [0.12, 2.58, 44.88], [6.1, 5.96, 42.85], [3.71, 7.66, 42.83], [1.32, 4.27, 42.83], [0.12, 7.65, 40.76], [4.91, 4.28, 40.76], [4.91, 9.35, 40.74], [6.1, 5.96, 38.71], [1.34, 4.29, 38.7], [3.7, 7.65, 38.7], [3.71, 2.58, 38.7], [0.12, 2.58, 36.67], [4.9, 4.27, 36.65], [0.12, 7.66, 36.65], [3.67, 7.63, 34.64], [1.34, 4.3, 34.66], [3.72, 2.58, 34.56], [4.83, 9.23, 32.58], [0.06, 7.57, 32.65], [4.88, 4.26, 32.51], [2.49, 5.91, 32.54], [1.35, 9.17, 30.7], [1.14, 4.38, 30.52], [3.69, 7.6, 30.56]], "largest_force_eV_per_A": 0.072}, "notes_on_the_results": {"warnings": ["Rb₂TeCl₆'s bare levels, and so the dipole, are those of its partly filled plane, and may be far from a real surface's. So may the line-up, where the crystals hardly bond.", "r²SCAN all but closes Sc₂Te₃'s gap, so its edges are less sure.", "The joined cell has rearranged, moving an atom of Cl in Rb₂TeCl₆ by 4.9 Å, and another search could end elsewhere.", "The crystals have begun to react or mix, and the values include that. These atoms have lost at least half of their shortest bonds to their own crystal, and are bonded to the other: 2 Cl of Rb₂TeCl₆ (from Te to Sc)."]}, "run_times": ["structure search with the learned potential PET-MAD and D3 (228 atoms): 673 s on 16 vCPUs (AMD EPYC).", "r²SCAN+rVV10 potentials and edges of a bulk crystal in our DFT code, 2 runs (9 to 20 atoms): 5 to 26 s each on 16 vCPUs (AMD EPYC, Intel Xeon).", "HSE06 band edges of a bulk crystal in our DFT code (9 atoms): 7 s on 16 vCPUs (AMD EPYC).", "HSE06 band edges of a bulk crystal in our DFT code (20 atoms): 36 s on 60 vCPUs (AMD EPYC).", "r²SCAN+rVV10 relaxation of a slab in our DFT code, 3 runs (108 to 228 atoms): 80 to 1,880 s each on 16 vCPUs (Intel Xeon).", "r²SCAN+rVV10 single point of a slab in our DFT code (228 atoms): 718 s on 60 vCPUs (Intel Xeon).", "r²SCAN+rVV10 single point of a slab in our DFT code, 2 runs (108 to 120 atoms): 155 to 290 s each on 16 vCPUs (Intel Xeon)."]}